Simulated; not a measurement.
{"property": "local vibrational modes of a defect", "host": "silicon", "formula": "Si", "defect": "Ge on a site of Si paired with N on a site of Si", "symbol": "Ge_Si–N_Si", "charge": "-1", "space_group_of_the_host": "Fd-3m", "series": ["Local modes of N on a site of Si paired with another defect, in silicon", "Local modes of Ge_Si–N_Si in silicon, by charge", "Local modes of Ge_Si–N_Si(-1) across hosts"], "method": "Every value is calculated by DFT, and not measured, in the plane-wave PAW program VASP 6.6.1, and is in the meta-GGA r²SCAN unless it's under another method's name. The cell has 216 sites, on the lattice of r²SCAN in our DFT code, with one mean-value k-point, a cutoff of 500 eV and the PAW files Ge_d, N_GW_new and Si. Its charge has a uniform background, and its forces no correction for that. Each run began with a rough one in PBEsol, from neutral atoms, whose mismatch in charge can set off a BRMIX warning there. The form and spin that it starts from were the lowest at this charge in HSE06, in a search of many sites, shapes and spins in our DFT code, on an earlier build, in which this charge is stable for some Fermi levels. That leaves out states whose carrier spreads into the host's bands. Such a search misses a lower form in about 4% of cases. r²SCAN relaxed that start, and moved the light atom (N#1) by ±0.02 Å along three axes. The other force constants began as the perfect supercell's in r²SCAN, with guessed springs for new bonds. Those that a local mode needs were then calculated, by further moves along it, until at least 95% of it lay along calculated moves. That analysis is by our own code. To compare methods, r²SCAN, the screened hybrid HSE06 and the GGAs PBEsol and RPBE were each set to relax the defect in a cell of 64 sites with one k-point, and to move it there along the highest of those modes, up to three (only the highest of a degenerate set), allowing for a small change in their shape. All keep that one lattice. Each method's own would change its values. There is no dispersion term, spin–orbit coupling, temperature or zero-point expansion of the lattice.", "lab_check": "For modes of heavier atoms, r²SCAN passed a check against 45 measured lines in semiconductors, with none in an oxide. It found no mode for one. Its harmonic values of the rest were 2.0% off on average and 9% at worst, and its changes between defects in one host were 8% off, with the right sign in 269 of the 270 that were over 3%. HSE06 was about 2% off, and PBEsol and RPBE 3 to 4% too low. Over both H and heavier atoms, 45 isotope shifts were 4.6% off. Most of the measured lines were read in abstracts, reviews and tables, and no mode in a gap of the host's bands was among them.", "known_error": "In four defects in silicon, a 2×2×2 k-mesh changed the local modes in this cell by at most 1.3%. But it changed the two of H beside Pt by 6% and 25%, and H beside Ag didn't converge on it, so a defect with a deep level and a soft bond can be much further off. Harder PAW files at 950 eV changed 115 defects' modes by 0.5% on average and 7% at most. Moving every atom changed three defects' by at most 0.2%. A mode near a band's edge can count as local in one cell and not in another, and one can be missed if it's weakly localised, above all in a gap, or if it lies mostly on a displaced neighbour. Under 1,000 cm⁻¹ HSE06's values, which come from its forces, are now and then rough. ", "definitions": "A local mode here lies outside the perfect crystal's phonon bands (over 1% above their top, or in a gap and 2.5% clear of them), and has at least 30% of its kinetic energy on the light atoms and their neighbours. The defect's other atoms may have modes of their own, which are given apart, and only where they were calculated and lie over 2% above the bands. The point group is that of the atoms within about 3 Å of the defect, to 0.05 Å. Modes that it makes degenerate are given as one, at their mean, since the cell's shape and its k-points can split them, and can lower the point group too. Wavenumbers are harmonic unless they're called anharmonic, and are for each element's commonest isotope. Whether a mode shows in infrared absorption or Raman scattering isn't calculated. A light atom's force constants and own wavenumbers are with every other atom held, along its three principal axes, and aren't lines of a spectrum. Its quartiles are those of the wavenumbers among which its kinetic energy along that axis is shared once all atoms move. Inside the host's bands these are rough, since they rest mostly on the perfect crystal's force constants, and are no sharp lines. A small v is a vacancy.", "structure_in_r²SCAN": {"shape": "One Ge lies on a 4-fold site of Si, with 3 Si at 2.38 to 2.39 Å and 1 N at 3.02 Å. One N lies 0.79 Å from a 4-fold site of Si, with 3 Si at 1.83 Å. Those two atoms are 3.02 Å apart.", "point_group": "C3v", "atoms_Å": {"N#1": "0.000 0.000 0.000", "Si#2": "0.790 -0.783 1.448", "Si#3": "-1.446 -0.785 -0.792", "Si#4": "0.783 1.461 -0.783", "Ge#5": "-1.735 1.765 1.736"}, "largest_force_left_eV/Å": 0.004}, "electrons_in_r²SCAN": {"net_spin_μB": 0, "least_gap_within_one_spin_at_the_k_point_eV": 0.68, "energies_of_other_net_spins_above_it_unrelaxed_with_64_sites_and_one_k_point_eV": {"2 μB": 0.74}}, "top_of_the_host's_phonon_bands_in_r²SCAN": "519 cm⁻¹, from the force constants of a perfect cell of 216 sites.", "local_modes": [{"r²SCAN_wavenumber_cm⁻¹": 683, "degeneracy": 2, "split_in_this_cell_into_cm⁻¹": [689, 678], "lies": "32% above the host's phonon bands", "shares_of_its_kinetic_energy": {"N#1": 0.78, "Si#3": 0.07, "Si#2": 0.07, "Si#4": 0.07}, "isotopes_in_r²SCAN": [{"change": "¹⁵N in place of ¹⁴N at N#1", "wavenumber_cm⁻¹": 665, "shift_cm⁻¹": -17.9}], "by_method_with_64_sites_and_one_k_point_cm⁻¹": {"r²SCAN": 681, "HSE06": 704, "PBEsol": 679, "RPBE": 667, "r²SCAN with harder PAW files at 950 eV": 684}, "methods'_range_as_%_of_their_mean": 5.4}], "light_atoms_in_r²SCAN": [{"atom": "N#1", "neighbours_Å": {"Si#3": 1.826, "Si#2": 1.826, "Si#4": 1.833}, "principal_axes": [{"axis": "0.71 0.01 0.70", "force_constant_eV/Å²": 19.9, "own_wavenumber_cm⁻¹": 621, "quartiles_cm⁻¹": [690, 690, 690]}, {"axis": "-0.40 -0.82 0.41", "force_constant_eV/Å²": 19.2, "own_wavenumber_cm⁻¹": 611, "quartiles_cm⁻¹": [680, 680, 680]}, {"axis": "-0.58 0.57 0.58", "force_constant_eV/Å²": 4.52, "own_wavenumber_cm⁻¹": 296, "quartiles_cm⁻¹": [280, 290, 320]}]}], "bonds_by_method_with_64_sites_and_one_k_point_Å": {"mean from N#1 to Si#3, Si#2 and Si#4": {"r²SCAN": 1.837, "HSE06": 1.831, "PBEsol": 1.84, "RPBE": 1.85, "r²SCAN with harder PAW files at 950 eV": 1.837}}, "host_crystal": {"primitive_cell_Å": ["0.0000 2.7221 -2.7221", "-2.7221 -2.7221 0.0000", "0.0000 2.7221 2.7221"], "supercell_matrices": {"216 sites": [[-3, -6, -3], [-3, 0, 3], [-3, 0, -3]], "64 sites": [[-2, -4, -2], [-2, 0, 2], [-2, 0, -2]]}}, "run_times": ["r²SCAN relaxation, force constants and local modes, in VASP, in the main cell (216 atoms): 4,573 s on 32 vCPUs (Intel Xeon).", "r²SCAN relaxation and displacements, in VASP, in the small cell (64 atoms): 239 s on 16 vCPUs (AMD EPYC).", "HSE06 relaxation and displacements, in VASP, in the small cell (64 atoms): 535 s on 16 vCPUs (Intel Xeon).", "PBEsol relaxation and displacements, in VASP, in the small cell (64 atoms): 152 s on 16 vCPUs (AMD EPYC).", "RPBE relaxation and displacements, in VASP, in the small cell (64 atoms): 154 s on 16 vCPUs (AMD EPYC).", "r²SCAN relaxation and displacements, in VASP, in the small cell, with harder PAW files at 950 eV (64 atoms): 3,656 s on 16 vCPUs (AMD EPYC).", "r²SCAN single point at another spin, in VASP, in the small cell (64 atoms): 62 s on 16 vCPUs (Intel Xeon)."]}